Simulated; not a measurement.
{"series": "Whole layers of Ru", "what_changes": "the substrate", "about": "These values are gathered from the members' own records, and the series may have further members that aren't given here. A pair of members is compared in the methods that have both. The methods disagree on it if two put it in opposite orders, each by more than any stated margin, and it's otherwise too close to tell if one is within that margin. Signs are counted likewise. A percentage is null where the mean size is within the margin. Agreement between methods doesn't show that they're right.", "quantities": [{"quantity": "layer 1's energy per atom over the bulk metal, in eV", "methods_and_checks": ["Slab DFT in our DFT code, on pseudomorphic layers in the face's smallest cell, whose stacking r²SCAN+rVV10 chose and each method relaxed (VASP's values are single points). A negative first layer wets. This method missed our own mark against measurements. In r²SCAN+rVV10 the first layer's sign gave the observed growth in 29 of 35 pairs, and wrongly said 'wets' in 1 and 'does not wet' in 5, while guessing that metals alone are wetted gets 29. Most of the latter misses are cobalt's. Real growth needn't be in equilibrium, and no nitride or carbide was among those pairs. On twelve of their own faces, metals' layers, which should be zero, were within 0.04 eV of it (about 1% of their cohesive energies). The smallest cell can hold a layer that isn't stable. "], "members": [{"member": "Ag(100)", "r²SCAN+rVV10": 2.02, "PBEsol": 2.32, "rev-vdW-DF2": 2.26, "RPBE": 2.19}, {"member": "Ag(110)", "note": "Its own record lists doubts.", "r²SCAN+rVV10": 2.43, "PBEsol": 2.72, "rev-vdW-DF2": 2.64, "RPBE": 2.54}, {"member": "Ag(111)", "r²SCAN+rVV10": 1.76, "PBEsol": 1.91, "rev-vdW-DF2": 1.89, "RPBE": 1.9}, {"member": "Au(100)", "r²SCAN+rVV10": 1.78, "PBEsol": 2.12, "rev-vdW-DF2": 2.06, "RPBE": 1.95}, {"member": "Au(110)", "note": "Its own record lists doubts.", "r²SCAN+rVV10": 1.91, "PBEsol": 2.22, "rev-vdW-DF2": 2.15, "RPBE": 2.04}, {"member": "Au(111)", "r²SCAN+rVV10": 1.69, "PBEsol": 1.85, "rev-vdW-DF2": 1.82, "RPBE": 1.77}, {"member": "Co(0001)", "note": "Its own record lists doubts.", "r²SCAN+rVV10": 0.72, "PBEsol": 0.62, "rev-vdW-DF2": 0.63, "RPBE": 0.57}, {"member": "Cu(100)", "r²SCAN+rVV10": 0.99, "PBEsol": 1.02, "rev-vdW-DF2": 1.03, "RPBE": 1.01}, {"member": "Cu(110)", "r²SCAN+rVV10": 1.42, "PBEsol": 1.48, "rev-vdW-DF2": 1.48, "RPBE": 1.43}, {"member": "Cu(111)", "r²SCAN+rVV10": 0.94, "PBEsol": 0.94, "rev-vdW-DF2": 0.93, "RPBE": 0.86}, {"member": "Hf(0001)", "note": "Its own record lists doubts.", "r²SCAN+rVV10": 0.05, "PBEsol": 0.16, "rev-vdW-DF2": 0.07, "RPBE": -0.08}, {"member": "Ir(100)", "r²SCAN+rVV10": 0.16, "PBEsol": 0.18, "rev-vdW-DF2": 0.19, "RPBE": 0.17}, {"member": "Ir(110)", "r²SCAN+rVV10": -0.05, "PBEsol": 0.03, "rev-vdW-DF2": 0.04, "RPBE": 0.03}, {"member": "Ir(111)", "r²SCAN+rVV10": 0.2, "PBEsol": 0.23, "rev-vdW-DF2": 0.22, "RPBE": 0.21}, {"member": "Mg(0001)", "r²SCAN+rVV10": 2.16, "PBEsol": 2.35, "rev-vdW-DF2": 2.17, "RPBE": 1.91}, {"member": "Mo(100)", "note": "Its own record lists doubts.", "r²SCAN+rVV10": -0.47, "PBEsol": -0.39, "rev-vdW-DF2": -0.41, "RPBE": -0.47}, {"member": "Mo(110)", "r²SCAN+rVV10": 0.0, "PBEsol": 0.02, "rev-vdW-DF2": -0.01, "RPBE": -0.07}, {"member": "Nb(100)", "r²SCAN+rVV10": -0.55, "PBEsol": -0.47, "rev-vdW-DF2": -0.53, "RPBE": -0.61}, {"member": "Nb(110)", "r²SCAN+rVV10": 0.09, "PBEsol": 0.17, "rev-vdW-DF2": 0.11, "RPBE": 0.0}, {"member": "Ni(100)", "note": "Its own record lists doubts.", "r²SCAN+rVV10": 0.6, "PBEsol": 0.58, "rev-vdW-DF2": 0.58, "RPBE": 0.56}, {"member": "Ni(110)", "note": "Its own record lists doubts.", "r²SCAN+rVV10": 0.69, "PBEsol": 0.72, "rev-vdW-DF2": 0.72, "RPBE": 0.67}, {"member": "Ni(111)", "note": "Its own record lists doubts.", "r²SCAN+rVV10": 0.83, "PBEsol": 0.75, "rev-vdW-DF2": 0.73, "RPBE": 0.65}, {"member": "Os(0001)", "r²SCAN+rVV10": -0.17, "PBEsol": -0.14, "rev-vdW-DF2": -0.14, "RPBE": -0.16}, {"member": "Pd(100)", "note": "Its own record lists doubts.", "r²SCAN+rVV10": 1.08, "PBEsol": 1.12, "rev-vdW-DF2": 1.13, "RPBE": 1.18}, {"member": "Pd(110)", "note": "Its own record lists doubts.", "r²SCAN+rVV10": 1.07, "PBEsol": 1.24, "rev-vdW-DF2": 1.23, "RPBE": 1.23}, {"member": "Pd(111)", "note": "Its own record lists doubts.", "r²SCAN+rVV10": 0.95, "PBEsol": 0.89, "rev-vdW-DF2": 0.9, "RPBE": 0.97}, {"member": "Re(0001)", "r²SCAN+rVV10": -0.33, "PBEsol": -0.29, "rev-vdW-DF2": -0.29, "RPBE": -0.34}, {"member": "Rh(100)", "r²SCAN+rVV10": 0.48, "PBEsol": 0.46, "rev-vdW-DF2": 0.46, "RPBE": 0.47}, {"member": "Rh(110)", "note": "Its own record lists doubts.", "r²SCAN+rVV10": 0.43, "PBEsol": 0.43, "rev-vdW-DF2": 0.43, "RPBE": 0.44}, {"member": "Rh(111)", "note": "Its own record lists doubts.", "r²SCAN+rVV10": 0.33, "PBEsol": 0.33, "rev-vdW-DF2": 0.32, "RPBE": 0.34}, {"member": "Ta(100)", "r²SCAN+rVV10": -0.86, "PBEsol": -0.74, "rev-vdW-DF2": -0.78, "RPBE": -0.88}, {"member": "Ta(110)", "r²SCAN+rVV10": -0.23, "PBEsol": -0.09, "rev-vdW-DF2": -0.14, "RPBE": -0.28}, {"member": "Ti(0001)", "note": "Its own record lists doubts.", "r²SCAN+rVV10": -0.35, "PBEsol": -0.33, "rev-vdW-DF2": -0.37, "RPBE": -0.45}, {"member": "TiN(111), with a full layer of O in the places of the next N", "r²SCAN+rVV10": 2.78, "PBEsol": 3.02, "rev-vdW-DF2": 2.77, "RPBE": 2.65}, {"member": "V(100)", "note": "Its own record lists doubts.", "r²SCAN+rVV10": -0.78, "PBEsol": -0.67, "rev-vdW-DF2": -0.71, "RPBE": -0.76}, {"member": "V(110)", "note": "Its own record lists doubts.", "r²SCAN+rVV10": -0.34, "PBEsol": -0.23, "rev-vdW-DF2": -0.24, "RPBE": -0.34}, {"member": "Zn(0001)", "r²SCAN+rVV10": 1.14, "PBEsol": 1.14, "rev-vdW-DF2": 1.15, "RPBE": 1.05}, {"member": "bare MgO(100)", "note": "Its own record lists doubts.", "r²SCAN+rVV10": 3.12, "PBEsol": 3.49, "rev-vdW-DF2": 3.31}, {"member": "bare TaC(100)", "r²SCAN+rVV10": 1.11, "PBEsol": 1.13, "rev-vdW-DF2": 1.05, "RPBE": 0.99}, {"member": "bare TiC(100)", "r²SCAN+rVV10": 1.34, "PBEsol": 1.26, "rev-vdW-DF2": 1.16, "RPBE": 1.08}, {"member": "bare TiN(100)", "r²SCAN+rVV10": 1.67, "PBEsol": 1.75, "rev-vdW-DF2": 1.62, "RPBE": 1.58}, {"member": "bare TiN(111), ending in Ti", "note": "Its own record lists doubts.", "r²SCAN+rVV10": -0.18, "PBEsol": 0.0, "rev-vdW-DF2": -0.16, "RPBE": -0.26}, {"member": "bare WC(0001), ending in W", "r²SCAN+rVV10": -0.36, "PBEsol": -0.31, "rev-vdW-DF2": -0.38, "RPBE": -0.43}, {"member": "bare ZrN(100)", "note": "Its own record lists doubts.", "r²SCAN+rVV10": 1.6, "PBEsol": 1.8, "rev-vdW-DF2": 1.63, "RPBE": 1.53}, {"member": "bare cubic TaN(100)", "note": "Its own record lists doubts.", "r²SCAN+rVV10": 0.78, "PBEsol": 1.16, "rev-vdW-DF2": 0.95, "RPBE": 0.77}, {"member": "bare θ-TaN(0001), ending in Ta", "note": "Its own record lists doubts.", "r²SCAN+rVV10": -0.38, "PBEsol": -0.3, "rev-vdW-DF2": -0.36, "RPBE": -0.44}, {"member": "fcc Co(100)", "r²SCAN+rVV10": 0.66, "PBEsol": 0.49, "rev-vdW-DF2": 0.49, "RPBE": 0.49}, {"member": "fcc Co(110)", "r²SCAN+rVV10": 0.58, "PBEsol": 0.57, "rev-vdW-DF2": 0.58, "RPBE": 0.56}, {"member": "fcc Co(111)", "r²SCAN+rVV10": 0.61, "PBEsol": 0.65, "rev-vdW-DF2": 0.65, "RPBE": 0.57}, {"member": "monolayer MoS₂", "r²SCAN+rVV10": 2.45, "PBEsol": 2.46, "rev-vdW-DF2": 2.53}, {"member": "monolayer WS₂", "r²SCAN+rVV10": 2.71, "PBEsol": 2.71, "rev-vdW-DF2": 2.79}, {"member": "monolayer h-BN", "r²SCAN+rVV10": 2.37, "PBEsol": 2.45, "rev-vdW-DF2": 2.33}], "agreement": {"margin": 0.04, "PBEsol against r²SCAN+rVV10": {"on_each_member's_sign": {"agree": 49, "disagree": 0, "too_close_to_tell": 3}, "on_each_pair's_order": {"agree": 1271, "disagree": 10, "too_close_to_tell": 45}, "mean_difference": 0.0833, "mean_absolute_difference_as_percent_of_the_mean_size": 10.3, "mean_absolute_difference_in_changes_between_members_as_percent_of_their_mean_size": 11.3}, "rev-vdW-DF2 against r²SCAN+rVV10": {"on_each_member's_sign": {"agree": 50, "disagree": 0, "too_close_to_tell": 2}, "on_each_pair's_order": {"agree": 1274, "disagree": 9, "too_close_to_tell": 43}, "mean_difference": 0.039, "mean_absolute_difference_as_percent_of_the_mean_size": 7.1, "mean_absolute_difference_in_changes_between_members_as_percent_of_their_mean_size": 8.7}, "RPBE against r²SCAN+rVV10": {"on_each_member's_sign": {"agree": 44, "disagree": 1, "too_close_to_tell": 3}, "on_each_pair's_order": {"agree": 1073, "disagree": 12, "too_close_to_tell": 43}, "mean_difference": -0.0252, "mean_absolute_difference_as_percent_of_the_mean_size": 8.9, "mean_absolute_difference_in_changes_between_members_as_percent_of_their_mean_size": 10.8}}}, {"quantity": "layer 2's energy per atom over the bulk metal, in eV", "methods_and_checks": ["Slab DFT in our DFT code, on pseudomorphic layers in the face's smallest cell, whose stacking r²SCAN+rVV10 chose and each method relaxed (VASP's values are single points). A negative first layer wets. This method missed our own mark against measurements. In r²SCAN+rVV10 the first layer's sign gave the observed growth in 29 of 35 pairs, and wrongly said 'wets' in 1 and 'does not wet' in 5, while guessing that metals alone are wetted gets 29. Most of the latter misses are cobalt's. Real growth needn't be in equilibrium, and no nitride or carbide was among those pairs. On twelve of their own faces, metals' layers, which should be zero, were within 0.04 eV of it (about 1% of their cohesive energies). The smallest cell can hold a layer that isn't stable. "], "members": [{"member": "Ag(100)", "r²SCAN+rVV10": -0.24, "PBEsol": -0.46, "rev-vdW-DF2": -0.42, "RPBE": -0.38}, {"member": "Ag(110)", "note": "Its own record lists doubts.", "r²SCAN+rVV10": 0.25, "PBEsol": -0.05, "rev-vdW-DF2": 0.05, "RPBE": 0.18}, {"member": "Ag(111)", "r²SCAN+rVV10": -0.08, "PBEsol": -0.3, "rev-vdW-DF2": -0.24, "RPBE": -0.12}, {"member": "Au(100)", "r²SCAN+rVV10": -0.18, "PBEsol": -0.41, "rev-vdW-DF2": -0.38, "RPBE": -0.31}, {"member": "Au(110)", "note": "Its own record lists doubts.", "r²SCAN+rVV10": 0.67, "PBEsol": 0.38, "rev-vdW-DF2": 0.45, "RPBE": 0.59}, {"member": "Au(111)", "r²SCAN+rVV10": -0.07, "PBEsol": -0.27, "rev-vdW-DF2": -0.22, "RPBE": -0.15}, {"member": "Co(0001)", "note": "Its own record lists doubts.", "r²SCAN+rVV10": 0.66, "PBEsol": 0.66, "rev-vdW-DF2": 0.61, "RPBE": 0.48}, {"member": "Cu(100)", "r²SCAN+rVV10": 0.48, "PBEsol": 0.42, "rev-vdW-DF2": 0.36, "RPBE": 0.24}, {"member": "Cu(110)", "r²SCAN+rVV10": -0.06, "PBEsol": -0.1, "rev-vdW-DF2": -0.14, "RPBE": -0.26}, {"member": "Cu(111)", "r²SCAN+rVV10": 0.29, "PBEsol": 0.23, "rev-vdW-DF2": 0.17, "RPBE": 0.06}, {"member": "Hf(0001)", "note": "Its own record lists doubts.", "r²SCAN+rVV10": 1.45, "PBEsol": 1.69, "rev-vdW-DF2": 1.61, "RPBE": 1.55}, {"member": "Ir(100)", "r²SCAN+rVV10": 0.03, "PBEsol": 0.03, "rev-vdW-DF2": 0.02, "RPBE": 0.02}, {"member": "Ir(110)", "r²SCAN+rVV10": 0.13, "PBEsol": 0.1, "rev-vdW-DF2": 0.1, "RPBE": 0.1}, {"member": "Ir(111)", "r²SCAN+rVV10": -0.12, "PBEsol": -0.11, "rev-vdW-DF2": -0.11, "RPBE": -0.11}, {"member": "Mg(0001)", "r²SCAN+rVV10": 0.47, "PBEsol": 0.65, "rev-vdW-DF2": 0.62, "RPBE": 0.52}, {"member": "Mo(100)", "note": "Its own record lists doubts.", "r²SCAN+rVV10": 0.92, "PBEsol": 0.94, "rev-vdW-DF2": 0.91, "RPBE": 0.88}, {"member": "Mo(110)", "r²SCAN+rVV10": 0.54, "PBEsol": 0.54, "rev-vdW-DF2": 0.52, "RPBE": 0.51}, {"member": "Nb(100)", "r²SCAN+rVV10": 0.95, "PBEsol": 0.92, "rev-vdW-DF2": 0.89, "RPBE": 0.85}, {"member": "Nb(110)", "r²SCAN+rVV10": 0.81, "PBEsol": 0.78, "rev-vdW-DF2": 0.74, "RPBE": 0.75}, {"member": "Ni(100)", "note": "Its own record lists doubts.", "r²SCAN+rVV10": 0.72, "PBEsol": 0.69, "rev-vdW-DF2": 0.64, "RPBE": 0.53}, {"member": "Ni(110)", "note": "Its own record lists doubts.", "r²SCAN+rVV10": 0.55, "PBEsol": 0.45, "rev-vdW-DF2": 0.41, "RPBE": 0.3}, {"member": "Ni(111)", "note": "Its own record lists doubts.", "r²SCAN+rVV10": 0.7, "PBEsol": 0.68, "rev-vdW-DF2": 0.62, "RPBE": 0.47}, {"member": "Os(0001)", "r²SCAN+rVV10": 0.03, "PBEsol": 0.03, "rev-vdW-DF2": 0.03, "RPBE": 0.03}, {"member": "Pd(100)", "note": "Its own record lists doubts.", "r²SCAN+rVV10": -0.13, "PBEsol": -0.25, "rev-vdW-DF2": -0.25, "RPBE": -0.25}, {"member": "Pd(110)", "note": "Its own record lists doubts.", "r²SCAN+rVV10": 0.24, "PBEsol": -0.04, "rev-vdW-DF2": -0.02, "RPBE": 0.08}, {"member": "Pd(111)", "note": "Its own record lists doubts.", "r²SCAN+rVV10": -0.24, "PBEsol": -0.26, "rev-vdW-DF2": -0.25, "RPBE": -0.27}, {"member": "Re(0001)", "r²SCAN+rVV10": 0.31, "PBEsol": 0.3, "rev-vdW-DF2": 0.28, "RPBE": 0.28}, {"member": "Rh(100)", "r²SCAN+rVV10": -0.01, "PBEsol": -0.01, "rev-vdW-DF2": -0.02, "RPBE": -0.03}, {"member": "Rh(110)", "note": "Its own record lists doubts.", "r²SCAN+rVV10": 0.06, "PBEsol": 0.03, "rev-vdW-DF2": 0.03, "RPBE": 0.04}, {"member": "Rh(111)", "note": "Its own record lists doubts.", "r²SCAN+rVV10": -0.1, "PBEsol": -0.11, "rev-vdW-DF2": -0.1, "RPBE": -0.11}, {"member": "Ta(100)", "r²SCAN+rVV10": 0.96, "PBEsol": 0.94, "rev-vdW-DF2": 0.91, "RPBE": 0.87}, {"member": "Ta(110)", "r²SCAN+rVV10": 0.88, "PBEsol": 0.88, "rev-vdW-DF2": 0.83, "RPBE": 0.85}, {"member": "Ti(0001)", "note": "Its own record lists doubts.", "r²SCAN+rVV10": 1.07, "PBEsol": 0.95, "rev-vdW-DF2": 0.91, "RPBE": 0.96}, {"member": "TiN(111), with a full layer of O in the places of the next N", "r²SCAN+rVV10": -0.01, "PBEsol": -0.2, "rev-vdW-DF2": -0.22, "RPBE": -0.27}, {"member": "V(100)", "note": "Its own record lists doubts.", "r²SCAN+rVV10": 1.05, "PBEsol": 1.08, "rev-vdW-DF2": 1.05, "RPBE": 1.01}, {"member": "V(110)", "note": "Its own record lists doubts.", "r²SCAN+rVV10": 0.64, "PBEsol": 0.61, "rev-vdW-DF2": 0.6, "RPBE": 0.57}, {"member": "Zn(0001)", "r²SCAN+rVV10": 0.1, "PBEsol": 0.04, "rev-vdW-DF2": 0.01, "RPBE": -0.05}, {"member": "bare MgO(100)", "note": "Its own record lists doubts.", "r²SCAN+rVV10": -0.38, "PBEsol": -0.64, "rev-vdW-DF2": -0.59}, {"member": "bare TaC(100)", "r²SCAN+rVV10": 0.47, "PBEsol": 0.59, "rev-vdW-DF2": 0.53, "RPBE": 0.45}, {"member": "bare TiC(100)", "r²SCAN+rVV10": -0.13, "PBEsol": 0.05, "rev-vdW-DF2": 0.03, "RPBE": -0.03}, {"member": "bare TiN(100)", "r²SCAN+rVV10": 0.03, "PBEsol": 0.08, "rev-vdW-DF2": 0.07, "RPBE": 0.0}, {"member": "bare TiN(111), ending in Ti", "note": "Its own record lists doubts.", "r²SCAN+rVV10": 0.97, "PBEsol": 0.88, "rev-vdW-DF2": 0.81, "RPBE": 0.7}, {"member": "bare WC(0001), ending in W", "r²SCAN+rVV10": 0.66, "PBEsol": 0.65, "rev-vdW-DF2": 0.58, "RPBE": 0.51}, {"member": "bare ZrN(100)", "note": "Its own record lists doubts.", "r²SCAN+rVV10": 0.36, "PBEsol": 0.3, "rev-vdW-DF2": 0.3, "RPBE": 0.31}, {"member": "bare cubic TaN(100)", "note": "Its own record lists doubts.", "r²SCAN+rVV10": 0.6, "PBEsol": 0.77, "rev-vdW-DF2": 0.67, "RPBE": 0.56}, {"member": "bare θ-TaN(0001), ending in Ta", "note": "Its own record lists doubts.", "r²SCAN+rVV10": 0.7, "PBEsol": 0.69, "rev-vdW-DF2": 0.61, "RPBE": 0.52}, {"member": "fcc Co(100)", "r²SCAN+rVV10": 0.62, "PBEsol": 0.65, "rev-vdW-DF2": 0.62, "RPBE": 0.52}, {"member": "fcc Co(110)", "r²SCAN+rVV10": 0.45, "PBEsol": 0.54, "rev-vdW-DF2": 0.51, "RPBE": 0.38}, {"member": "fcc Co(111)", "r²SCAN+rVV10": 0.63, "PBEsol": 0.69, "rev-vdW-DF2": 0.64, "RPBE": 0.48}, {"member": "monolayer MoS₂", "r²SCAN+rVV10": 0.95, "PBEsol": 1.19, "rev-vdW-DF2": 0.99}, {"member": "monolayer WS₂", "r²SCAN+rVV10": 0.76, "PBEsol": 1.06, "rev-vdW-DF2": 0.84}, {"member": "monolayer h-BN", "r²SCAN+rVV10": 0.21, "PBEsol": 0.03, "rev-vdW-DF2": 0.12}], "agreement": {"margin": 0.04, "PBEsol against r²SCAN+rVV10": {"on_each_member's_sign": {"agree": 41, "disagree": 2, "too_close_to_tell": 9}, "on_each_pair's_order": {"agree": 1142, "disagree": 54, "too_close_to_tell": 130}, "mean_difference": -0.0315, "mean_absolute_difference_as_percent_of_the_mean_size": 21.1, "mean_absolute_difference_in_changes_between_members_as_percent_of_their_mean_size": 29.8}, "rev-vdW-DF2 against r²SCAN+rVV10": {"on_each_member's_sign": {"agree": 43, "disagree": 0, "too_close_to_tell": 9}, "on_each_pair's_order": {"agree": 1154, "disagree": 34, "too_close_to_tell": 138}, "mean_difference": -0.0556, "mean_absolute_difference_as_percent_of_the_mean_size": 18.9, "mean_absolute_difference_in_changes_between_members_as_percent_of_their_mean_size": 22.5}, "RPBE against r²SCAN+rVV10": {"on_each_member's_sign": {"agree": 40, "disagree": 1, "too_close_to_tell": 7}, "on_each_pair's_order": {"agree": 976, "disagree": 27, "too_close_to_tell": 125}, "mean_difference": -0.089, "mean_absolute_difference_as_percent_of_the_mean_size": 22.0, "mean_absolute_difference_in_changes_between_members_as_percent_of_their_mean_size": 21.0}}}, {"quantity": "the first layer buried under the substrate's top one, over lying on it, in eV per atom", "methods_and_checks": ["Slab DFT in our DFT code, on pseudomorphic layers in the face's smallest cell, whose stacking r²SCAN+rVV10 chose and each method relaxed (VASP's values are single points). A negative first layer wets. This method missed our own mark against measurements. In r²SCAN+rVV10 the first layer's sign gave the observed growth in 29 of 35 pairs, and wrongly said 'wets' in 1 and 'does not wet' in 5, while guessing that metals alone are wetted gets 29. Most of the latter misses are cobalt's. Real growth needn't be in equilibrium, and no nitride or carbide was among those pairs. On twelve of their own faces, metals' layers, which should be zero, were within 0.04 eV of it (about 1% of their cohesive energies). The smallest cell can hold a layer that isn't stable. "], "members": [{"member": "Ag(100)", "r²SCAN+rVV10": -0.55, "PBEsol": -0.7, "rev-vdW-DF2": -0.66, "RPBE": -0.63}, {"member": "Ag(110)", "note": "Its own record lists doubts.", "r²SCAN+rVV10": -0.57, "PBEsol": -0.66, "rev-vdW-DF2": -0.62, "RPBE": -0.56}, {"member": "Ag(111)", "r²SCAN+rVV10": -0.46, "PBEsol": -0.48, "rev-vdW-DF2": -0.47, "RPBE": -0.48}, {"member": "Au(100)", "r²SCAN+rVV10": -0.74, "PBEsol": -0.9, "rev-vdW-DF2": -0.86, "RPBE": -0.83}, {"member": "Au(110)", "note": "Its own record lists doubts.", "r²SCAN+rVV10": -0.53, "PBEsol": -0.6, "rev-vdW-DF2": -0.56, "RPBE": -0.52}, {"member": "Au(111)", "r²SCAN+rVV10": -0.61, "PBEsol": -0.65, "rev-vdW-DF2": -0.63, "RPBE": -0.63}, {"member": "Co(0001)", "note": "Its own record lists doubts.", "r²SCAN+rVV10": 0.17, "PBEsol": 0.14, "rev-vdW-DF2": 0.11, "RPBE": 0.09}, {"member": "Cu(100)", "r²SCAN+rVV10": -0.2, "PBEsol": -0.24, "rev-vdW-DF2": -0.26, "RPBE": -0.28}, {"member": "Cu(110)", "r²SCAN+rVV10": -0.56, "PBEsol": -0.61, "rev-vdW-DF2": -0.61, "RPBE": -0.59}, {"member": "Cu(111)", "r²SCAN+rVV10": -0.06, "PBEsol": -0.09, "rev-vdW-DF2": -0.13, "RPBE": -0.13}, {"member": "Hf(0001)", "note": "Its own record lists doubts.", "r²SCAN+rVV10": -0.46, "PBEsol": -0.44, "rev-vdW-DF2": -0.42, "RPBE": -0.32}, {"member": "Ir(100)", "r²SCAN+rVV10": -0.31, "PBEsol": -0.33, "rev-vdW-DF2": -0.33, "RPBE": -0.32}, {"member": "Ir(110)", "r²SCAN+rVV10": -0.01, "PBEsol": -0.07, "rev-vdW-DF2": -0.09, "RPBE": -0.07}, {"member": "Ir(111)", "r²SCAN+rVV10": -0.34, "PBEsol": -0.35, "rev-vdW-DF2": -0.35, "RPBE": -0.34}, {"member": "Mg(0001)", "r²SCAN+rVV10": -1.31, "PBEsol": -1.44, "rev-vdW-DF2": -1.39, "RPBE": -1.17}, {"member": "Mo(100)", "note": "Its own record lists doubts.", "r²SCAN+rVV10": 0.89, "PBEsol": 0.81, "rev-vdW-DF2": 0.81, "RPBE": 0.84}, {"member": "Mo(110)", "r²SCAN+rVV10": 0.49, "PBEsol": 0.43, "rev-vdW-DF2": 0.44, "RPBE": 0.5}, {"member": "Nb(100)", "r²SCAN+rVV10": 0.28, "PBEsol": 0.27, "rev-vdW-DF2": 0.3, "RPBE": 0.37}, {"member": "Nb(110)", "r²SCAN+rVV10": -0.14, "PBEsol": -0.16, "rev-vdW-DF2": -0.12, "RPBE": -0.04}, {"member": "Ni(100)", "note": "Its own record lists doubts.", "r²SCAN+rVV10": -0.01, "PBEsol": -0.07, "rev-vdW-DF2": -0.09, "RPBE": -0.12}, {"member": "Ni(110)", "note": "Its own record lists doubts.", "r²SCAN+rVV10": -0.21, "PBEsol": -0.34, "rev-vdW-DF2": -0.35, "RPBE": -0.32}, {"member": "Ni(111)", "note": "Its own record lists doubts.", "r²SCAN+rVV10": 0.04, "PBEsol": 0.0, "rev-vdW-DF2": -0.03, "RPBE": -0.03}, {"member": "Os(0001)", "r²SCAN+rVV10": 0.17, "PBEsol": 0.14, "rev-vdW-DF2": 0.13, "RPBE": 0.16}, {"member": "Pd(100)", "note": "Its own record lists doubts.", "r²SCAN+rVV10": -0.64, "PBEsol": -0.82, "rev-vdW-DF2": -0.79, "RPBE": -0.79}, {"member": "Pd(110)", "note": "Its own record lists doubts.", "r²SCAN+rVV10": -0.39, "PBEsol": -0.61, "rev-vdW-DF2": -0.58, "RPBE": -0.5}, {"member": "Pd(111)", "note": "Its own record lists doubts.", "r²SCAN+rVV10": -0.52, "PBEsol": -0.58, "rev-vdW-DF2": -0.57, "RPBE": -0.59}, {"member": "Re(0001)", "r²SCAN+rVV10": 0.3, "PBEsol": 0.27, "rev-vdW-DF2": 0.27, "RPBE": 0.31}, {"member": "Rh(100)", "r²SCAN+rVV10": -0.51, "PBEsol": -0.51, "rev-vdW-DF2": -0.5, "RPBE": -0.51}, {"member": "Rh(110)", "note": "Its own record lists doubts.", "r²SCAN+rVV10": -0.32, "PBEsol": -0.36, "rev-vdW-DF2": -0.35, "RPBE": -0.35}, {"member": "Rh(111)", "note": "Its own record lists doubts.", "r²SCAN+rVV10": -0.34, "PBEsol": -0.34, "rev-vdW-DF2": -0.34, "RPBE": -0.35}, {"member": "Ta(100)", "r²SCAN+rVV10": 0.47, "PBEsol": 0.41, "rev-vdW-DF2": 0.42, "RPBE": 0.51}, {"member": "Ta(110)", "r²SCAN+rVV10": 0.01, "PBEsol": -0.04, "rev-vdW-DF2": -0.02, "RPBE": 0.08}, {"member": "Ti(0001)", "note": "Its own record lists doubts.", "r²SCAN+rVV10": -0.22, "PBEsol": -0.22, "rev-vdW-DF2": -0.2, "RPBE": -0.09, "r²SCAN+rVV10 in VASP": -0.22}, {"member": "V(100)", "note": "Its own record lists doubts.", "r²SCAN+rVV10": -0.21, "PBEsol": 0.06, "rev-vdW-DF2": 0.09, "RPBE": 0.05}, {"member": "V(110)", "note": "Its own record lists doubts.", "r²SCAN+rVV10": 0.14, "PBEsol": 0.14, "rev-vdW-DF2": 0.15, "RPBE": 0.19}, {"member": "Zn(0001)", "r²SCAN+rVV10": -0.75, "PBEsol": -0.73, "rev-vdW-DF2": -0.73, "RPBE": -0.68}, {"member": "fcc Co(100)", "r²SCAN+rVV10": 0.03, "PBEsol": 0.19, "rev-vdW-DF2": 0.18, "RPBE": 0.13}, {"member": "fcc Co(110)", "r²SCAN+rVV10": 0.04, "PBEsol": -0.01, "rev-vdW-DF2": -0.01, "RPBE": -0.03}, {"member": "fcc Co(111)", "r²SCAN+rVV10": 0.21, "PBEsol": 0.17, "rev-vdW-DF2": 0.13, "RPBE": 0.11}], "agreement": {"margin": 0.04, "PBEsol against r²SCAN+rVV10": {"on_each_member's_sign": {"agree": 32, "disagree": 1, "too_close_to_tell": 6}, "on_each_pair's_order": {"agree": 665, "disagree": 15, "too_close_to_tell": 61}, "mean_difference": -0.0408, "mean_absolute_difference_as_percent_of_the_mean_size": 17.8, "mean_absolute_difference_in_changes_between_members_as_percent_of_their_mean_size": 17.1}, "rev-vdW-DF2 against r²SCAN+rVV10": {"on_each_member's_sign": {"agree": 32, "disagree": 1, "too_close_to_tell": 6}, "on_each_pair's_order": {"agree": 660, "disagree": 14, "too_close_to_tell": 67}, "mean_difference": -0.0333, "mean_absolute_difference_as_percent_of_the_mean_size": 17.5, "mean_absolute_difference_in_changes_between_members_as_percent_of_their_mean_size": 17.0}, "RPBE against r²SCAN+rVV10": {"on_each_member's_sign": {"agree": 31, "disagree": 1, "too_close_to_tell": 7}, "on_each_pair's_order": {"agree": 647, "disagree": 11, "too_close_to_tell": 83}, "mean_difference": -0.00513, "mean_absolute_difference_as_percent_of_the_mean_size": 18.7, "mean_absolute_difference_in_changes_between_members_as_percent_of_their_mean_size": 20.8}}}]}